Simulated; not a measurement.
{"series": "The 180° wall on (10-10), the zigzag inversion boundary IDB*, in bulk BeO that is strained across its polar axis", "what_changes": "the biaxial strain", "about": "These values are gathered from the members' own records, and the series may have further members that aren't given here. A pair of members is compared in the methods that have both. The methods disagree on it if two put it in opposite orders, each by more than any stated margin, and it's otherwise too close to tell if one is within that margin. Signs are counted likewise. A percentage is null where the mean size is within the margin. Agreement between methods doesn't show that they're right.", "quantities": [{"quantity": "the wall's energy, in mJ/m²", "methods_and_checks": ["Plane-wave PAW DFT at 0 K in the DFT code. r²SCAN+rVV10, r²SCAN and PBEsol each have their own structures, and the LDA and HSE06 are single points on the first's, scaled to their own lattices. No directly measured wall energy was found to check these against."], "members": [{"member": "−4%", "r²SCAN+rVV10": 270.9, "r²SCAN": 252.7, "PBEsol": 266.1, "LDA": 299.5, "HSE06": 245.6}, {"member": "−2%", "r²SCAN+rVV10": 250.0, "r²SCAN": 233.9, "PBEsol": 244.1, "LDA": 274.0, "HSE06": 225.8}, {"member": "0%", "r²SCAN+rVV10": 229.8, "r²SCAN": 215.5, "PBEsol": 222.7, "LDA": 250.0, "HSE06": 207.5}, {"member": "+2%", "r²SCAN+rVV10": 210.9, "r²SCAN": 198.3, "PBEsol": 202.8, "LDA": 227.0, "HSE06": 190.3}, {"member": "+4%", "r²SCAN+rVV10": 193.9, "r²SCAN": 182.5, "PBEsol": 185.0, "LDA": 206.4, "HSE06": 174.5}], "agreement": {"margin": 2.0, "all methods": {"on_each_member's_sign": {"agree": 5, "disagree": 0}, "on_each_pair's_order": {"agree": 10, "disagree": 0}}, "r²SCAN against r²SCAN+rVV10": {"on_each_member's_sign": {"agree": 5, "disagree": 0}, "on_each_pair's_order": {"agree": 10, "disagree": 0}, "mean_difference": -14.5, "mean_absolute_difference_as_percent_of_the_mean_size": 6.3, "mean_absolute_difference_in_changes_between_members_as_percent_of_their_mean_size": 8.9}, "PBEsol against r²SCAN+rVV10": {"on_each_member's_sign": {"agree": 5, "disagree": 0}, "on_each_pair's_order": {"agree": 10, "disagree": 0}, "mean_difference": -6.96, "mean_absolute_difference_as_percent_of_the_mean_size": 3.0, "mean_absolute_difference_in_changes_between_members_as_percent_of_their_mean_size": 5.4}, "LDA against r²SCAN+rVV10": {"on_each_member's_sign": {"agree": 5, "disagree": 0}, "on_each_pair's_order": {"agree": 10, "disagree": 0}, "mean_difference": 20.3, "mean_absolute_difference_as_percent_of_the_mean_size": 8.8, "mean_absolute_difference_in_changes_between_members_as_percent_of_their_mean_size": 20.8}, "HSE06 against r²SCAN+rVV10": {"on_each_member's_sign": {"agree": 5, "disagree": 0}, "on_each_pair's_order": {"agree": 10, "disagree": 0}, "mean_difference": -22.4, "mean_absolute_difference_as_percent_of_the_mean_size": 9.7, "mean_absolute_difference_in_changes_between_members_as_percent_of_their_mean_size": 8.0}}}, {"quantity": "the barrier to one step of the whole wall, in mJ/m²", "methods_and_checks": ["Plane-wave PAW DFT at 0 K in the DFT code. r²SCAN+rVV10, r²SCAN and PBEsol each have their own structures, and the LDA and HSE06 are single points on the first's, scaled to their own lattices. These barriers are for a periodic cell, and none has been checked against a measurement. In AlN eight defects' effects on one changed by 100% of their mean size, on average, in a cell of twice the area."], "members": [{"member": "−4%", "r²SCAN+rVV10": 677.4, "r²SCAN": 664.4, "PBEsol": 656.5, "LDA": 719.2, "HSE06": 671.4}, {"member": "−2%", "r²SCAN+rVV10": 581.3, "r²SCAN": 572.2, "PBEsol": 558.6, "LDA": 611.4, "HSE06": 577.0}, {"member": "0%", "r²SCAN+rVV10": 511.4, "r²SCAN": 505.4, "PBEsol": 485.9, "LDA": 529.9, "HSE06": 509.0}, {"member": "+2%", "r²SCAN+rVV10": 460.3, "r²SCAN": 457.4, "PBEsol": 431.9, "LDA": 467.9, "HSE06": 459.8}, {"member": "+4%", "r²SCAN+rVV10": 422.7, "r²SCAN": 422.8, "PBEsol": 390.9, "LDA": 420.1, "HSE06": 424.4}], "agreement": {"margin": 2.0, "all methods": {"on_each_member's_sign": {"agree": 5, "disagree": 0}, "on_each_pair's_order": {"agree": 10, "disagree": 0}}, "r²SCAN against r²SCAN+rVV10": {"on_each_member's_sign": {"agree": 5, "disagree": 0}, "on_each_pair's_order": {"agree": 10, "disagree": 0}, "mean_difference": -6.18, "mean_absolute_difference_as_percent_of_the_mean_size": 1.2, "mean_absolute_difference_in_changes_between_members_as_percent_of_their_mean_size": 5.1}, "PBEsol against r²SCAN+rVV10": {"on_each_member's_sign": {"agree": 5, "disagree": 0}, "on_each_pair's_order": {"agree": 10, "disagree": 0}, "mean_difference": -25.9, "mean_absolute_difference_as_percent_of_the_mean_size": 4.9, "mean_absolute_difference_in_changes_between_members_as_percent_of_their_mean_size": 4.4}, "LDA against r²SCAN+rVV10": {"on_each_member's_sign": {"agree": 5, "disagree": 0}, "on_each_pair's_order": {"agree": 10, "disagree": 0}, "mean_difference": 19.1, "mean_absolute_difference_as_percent_of_the_mean_size": 3.8, "mean_absolute_difference_in_changes_between_members_as_percent_of_their_mean_size": 17.7}, "HSE06 against r²SCAN+rVV10": {"on_each_member's_sign": {"agree": 5, "disagree": 0}, "on_each_pair's_order": {"agree": 10, "disagree": 0}, "mean_difference": -2.3, "mean_absolute_difference_as_percent_of_the_mean_size": 0.6, "mean_absolute_difference_in_changes_between_members_as_percent_of_their_mean_size": 3.0}}}]}